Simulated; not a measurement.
{"formula": "Rb4OsN3", "space_group": "P-1", "property": "magnetic ordering temperature, exchange couplings and magnons", "method": {"name": "r²SCAN linear response, with a classical Monte Carlo", "program": "The DFT code and UppASD 6.0.2", "known_error": "Our tests had too few crystals with such spins to give its error."}, "notes": ["The spins are turned slightly, with all the electrons free to relax, and the energy is mapped on E = −Σ J e·e over pairs of unit vectors, so a positive J favours parallel spins.", "The response is on a k-mesh of 75 points, with 172 empty bands and a smearing of 0.05 eV.", "The Curie–Weiss temperature is much rougher than an ordering temperature, and can have the wrong sign where couplings compete.", "An element's sites are numbered as they come in the structure.", "The values leave out spin–orbit coupling.", "The remaining notes are on the crystal's structure and ground state.", "r²SCAN+rVV10 can choose the wrong magnetic order, or give one to a crystal that really has none."], "caution": "Some of these results are doubtful; see the notes after them.", "values": {"neel_temperature_K": null}, "structure": {"cell": {"a": 6.803, "b": 6.897, "c": 9.98, "alpha": 80.26, "beta": 71.01, "gamma": 62.31}, "sites": [["Rb", "2i", 0.0432, 0.2818, 0.3922], ["Rb", "2i", 0.2118, 0.2089, -0.0002], ["Rb", "2i", 0.2649, 0.6697, 0.1257], ["Rb", "2i", 0.488, 0.2185, 0.6215], ["Os", "2i", 0.3077, 0.8087, 0.7545], ["N", "2i", 0.144, 1.0285, 0.6556], ["N", "2i", 0.2635, 0.5666, 0.8185], ["N", "2i", 0.4759, 0.1789, 0.1802]], "relaxed_in": "r²SCAN+rVV10", "starting_structure": "a guess, made by putting other elements into another crystal's structure, and relaxing or resizing it with learned potentials"}, "ground_state": {"method": "r²SCAN+rVV10", "program": "dft", "energy_above_hull_meV_per_atom": 0, "magnetic_order": "antiferromagnetic"}, "notes_on_the_results": {"notes": ["None of the figures below is given as a value, since its spins lie on molecules or small clusters, whose atoms turn together, and the model takes each atom for a spin of its own.", "In this calculation it is an insulator, with a gap of 0.48 eV. That is judged on a k-mesh, between whose points so narrow a gap may close. Its spins are Os 0.49, N2 0.16 and N3 0.31 μB, with what they induce around them.", "The chief couplings in meV, each with the first atom's number of such neighbours and how their spins lie: Os–N2 +22.6 (1 at 1.81 Å, parallel); Os–N3 +56.3 (1 at 1.83 Å, parallel), −0.36 (1 at 5.53 Å, opposed), −0.6 (1 at 5.58 Å, opposed), −0.09 (1 at 5.85 Å, opposed), −0.13 (1 at 7.25 Å, opposed); N2–N3 +11.8 (1 at 3.02 Å, parallel).", "All of one atom's couplings add up to: Os +82.3, N2 +35.6, N3 +70.2 meV. In such a sum each counts as positive where it favours this order. The model fades them out between 7 and 14 Å, and each sum is of the faded ones, though the chief couplings are given whole. In the model, parallel spins lie 2.1 meV per spin above this order, with the structure held.", "In the model this order is stable against every small turn, so no spiral, canting or other order lies lower.", "In a classical Monte Carlo (UppASD) it orders at 10 K, against 263 K in mean field. Many other orders have almost the same energy, and the order in which the simulated sample began may only be frozen in, so the Monte Carlo's figure is an upper bound. The Curie–Weiss temperature is +223 K for these classical spins.", "Magnons, by UppASD's linear spin-wave theory without anisotropy: their band is 693 meV wide, and long waves travel at 6.6 km/s in the fastest direction. The long waves' speed in the slowest direction couldn't be settled. The highest magnons lie above this calculation's gap of about 0.48 eV, though the theory assumes that they lie far below the electrons' own excitations. So their bandwidth may be far too high.", "With the same couplings, quantum spins that all had one S would have mean-field and Curie–Weiss temperatures (S + 1)/S times as large as these classical ones. But the model's moments differ in size, and if the real spins do too, no such factor holds.", "The remaining notes are on the crystal's structure and ground state.", "In r²SCAN+rVV10, a gap as narrow as this crystal's is often half the real one, or less."]}, "run_times": {"this_property": ["r²SCAN single point (16 atoms, 40 k-points, spin-polarised, light settings): 20 s on 16 vCPUs (Intel Xeon).", "r²SCAN single point with exchange couplings (16 atoms, 75 k-points, spin-polarised): 20 min on 16 vCPUs (Intel Xeon).", "UppASD, classical Heisenberg Monte Carlo temperature scan with the model's ground state and spin waves (6 spins and 528 couplings per cell, supercells of some thousands of spins): 14 s on 16 vCPUs (Intel Xeon).", "Together these used 5.6 vCPU-hours."]}}